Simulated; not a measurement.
{"material": "amorphous Si₅₀Mg₂₅Y₂₅ oxynitride with 7% N", "family": "silicate, aluminate and oxynitride glasses", "design": {"Al": 0, "Mg": 25, "Sr": 0, "La": 0, "Y": 25, "Sc": 0, "Ta": 0, "Ti": 0, "nitrogen": 7}, "nominal_atomic_percent": {"Si": 19.45, "Mg": 9.73, "Y": 9.73, "O": 56.81, "N": 4.28}, "method": "One small cell of this glass, which a learned potential quenched from the melt. r²SCAN in the DFT code relaxed the atoms without spin, in a cell whose volume the potential had set, and HSE06 was run on the result. A gap lies between a cell's highest filled and lowest empty levels at Γ, so tail and defect states count. The formation energy is from the elements' crystals and O₂ and N₂ molecules, with no correction. The quench is many orders of magnitude faster than any real melt's, and the glass has no hydrogen or pores, so a deposited film may be denser or lighter. This composition may crystallise, unmix or lose nitrogen when it is really melted.", "check_against_measurements": "None of these values has been checked against measurements.", "atoms_in_the_cell": {"Mg": 8, "N": 3, "O": 46, "Si": 16, "Y": 7}, "shows_crystalline_order": false, "formation_energy_ev_per_atom": -2.988, "r2scan_gap_ev": 4.426, "hse06_gap_ev": 5.428, "relaxation": {"converged": true, "steps": 14, "energy_change_ev": -0.159, "largest_force_left_ev_per_angstrom": 0.062}, "structure_from_the_learned_potential": {"cubic_cell_side_angstrom": 10.112, "positions_angstrom": {"Mg": [[0.412, 0.393, 8.401], [4.447, 5.938, 0.176], [4.149, 2.608, 3.755], [1.84, 7.031, 5.33], [7.07, 4.834, 9.394], [2.743, 3.827, 6.493], [5.41, 2.958, 6.915], [7.783, 9.898, 6.872]], "N": [[3.312, 6.573, 1.845], [1.542, 5.341, 7.091], [8.896, 1.605, 9.181]], "O": [[6.941, 3.373, 8.028], [7.279, 7.849, 7.154], [0.444, 3.402, 2.987], [9.19, 9.074, 8.088], [6.706, 7.179, 1.52], [5.589, 0.125, 6.892], [8.302, 1.68, 6.483], [5.617, 8.38, 9.338], [4.241, 4.532, 3.291], [2.221, 7.856, 7.169], [7.548, 9.52, 0.632], [8.092, 3.749, 3.669], [5.705, 2.466, 2.458], [0.212, 1.155, 4.236], [6.449, 1.703, 0.086], [4.913, 7.365, 6.747], [0.801, 5.405, 0.95], [8.032, 6.717, 9.192], [2.643, 6.533, 9.506], [1.544, 8.844, 4.444], [9.189, 6.431, 6.657], [1.009, 7.962, 1.295], [1.656, 5.649, 3.897], [2.384, 2.819, 4.849], [4.549, 4.674, 6.198], [9.403, 3.895, 7.85], [5.61, 5.928, 8.698], [0.276, 7.005, 8.794], [2.415, 1.382, 2.761], [9.882, 4.315, 5.344], [6.829, 9.76, 4.609], [2.44, 0.433, 8.923], [1.55, 2.811, 9.504], [4.067, 9.973, 4.741], [8.237, 4.686, 0.922], [5.633, 2.008, 5.071], [9.014, 6.069, 3.38], [6.271, 6.128, 4.708], [1.229, 0.339, 6.534], [8.624, 1.564, 1.728], [9.209, 9.202, 5.346], [4.976, 9.249, 1.664], [3.608, 2.488, 7.748], [3.935, 2.145, 0.301], [5.511, 4.247, 0.603], [3.744, 6.741, 4.607]], "Si": [[3.166, 5.747, 3.316], [2.888, 2.002, 9.169], [6.166, 8.593, 0.822], [9.549, 4.544, 3.785], [0.54, 9.904, 5.183], [7.905, 1.015, 0.36], [4.913, 6.131, 5.617], [8.349, 2.57, 7.846], [1.726, 6.656, 8.134], [8.926, 7.466, 8.04], [10.038, 4.972, 6.795], [5.514, 0.366, 5.274], [5.369, 2.612, 0.87], [1.88, 6.634, 0.948], [1.404, 2.21, 3.723], [5.948, 7.368, 8.072]], "Y": [[7.892, 1.612, 3.867], [9.996, 3.341, 0.639], [6.515, 4.901, 2.628], [3.09, 9.299, 2.736], [3.315, 9.721, 7.051], [7.941, 7.516, 4.861], [9.088, 6.774, 1.035]]}}, "structure_relaxed_by_dft": {"cubic_cell_side_angstrom": 10.112, "positions_angstrom": {"Mg": [[0.442, 0.368, 8.373], [4.313, 5.813, 0.14], [4.165, 2.643, 3.767], [1.822, 7.001, 5.369], [6.97, 4.742, 9.39], [2.752, 3.841, 6.526], [5.402, 2.965, 6.913], [7.795, 9.915, 6.834]], "N": [[3.284, 6.615, 1.876], [1.513, 5.358, 7.069], [8.922, 1.612, 9.164]], "O": [[6.939, 3.325, 8.015], [7.305, 7.904, 7.042], [0.483, 3.399, 2.979], [9.216, 9.07, 8.046], [6.791, 7.213, 1.54], [5.596, 0.181, 6.915], [8.331, 1.687, 6.45], [5.665, 8.359, 9.353], [4.249, 4.56, 3.286], [2.138, 7.855, 7.24], [7.589, 9.532, 0.616], [8.127, 3.773, 3.598], [5.742, 2.448, 2.487], [0.253, 1.152, 4.241], [6.482, 1.726, 0.103], [4.977, 7.33, 6.842], [0.757, 5.419, 1.011], [7.797, 6.788, 9.001], [2.538, 6.499, 9.538], [1.564, 8.817, 4.425], [9.179, 6.429, 6.578], [0.951, 7.982, 1.248], [1.649, 5.64, 3.908], [2.403, 2.838, 4.876], [4.547, 4.679, 6.198], [9.387, 3.908, 7.83], [5.53, 5.862, 8.742], [0.115, 6.902, 8.797], [2.471, 1.397, 2.801], [9.88, 4.288, 5.321], [6.829, 9.815, 4.615], [2.448, 0.446, 8.926], [1.605, 2.851, 9.564], [4.08, 9.954, 4.794], [8.213, 4.718, 0.824], [5.622, 2.023, 5.079], [9.039, 6.083, 3.353], [6.267, 6.143, 4.723], [1.27, 0.311, 6.526], [8.655, 1.575, 1.713], [9.236, 9.205, 5.317], [5.022, 9.258, 1.684], [3.629, 2.518, 7.795], [3.951, 2.075, 0.35], [5.477, 4.209, 0.648], [3.732, 6.751, 4.657]], "Si": [[3.165, 5.766, 3.347], [2.909, 2.003, 9.196], [6.202, 8.601, 0.82], [9.596, 4.565, 3.759], [0.579, 9.887, 5.169], [7.935, 1.033, 0.346], [4.92, 6.16, 5.667], [8.361, 2.562, 7.819], [1.625, 6.639, 8.176], [8.856, 7.493, 7.923], [10.02, 4.968, 6.765], [5.515, 0.39, 5.305], [5.376, 2.576, 0.907], [1.829, 6.655, 1.007], [1.437, 2.216, 3.75], [6.115, 7.273, 8.172]], "Y": [[7.882, 1.639, 3.847], [9.999, 3.339, 0.64], [6.525, 4.937, 2.6], [3.142, 9.304, 2.789], [3.353, 9.658, 7.109], [7.933, 7.54, 4.788], [9.06, 6.792, 0.908]]}}, "run_times": ["a learned potential's quench at 7 K/ps in LAMMPS, 4 melts to a run, 4 runs (401 atoms): 3,896 to 3,975 s each on 4 vCPUs (AMD EPYC).", "a learned potential's quench of 6 small cells in LAMMPS (82 atoms): 358 s on 4 vCPUs (AMD EPYC).", "r²SCAN relaxation, 6 runs (80 to 82 atoms): 26 to 46 s each on 16 vCPUs (AMD EPYC, Intel Xeon).", "r²SCAN single point, 6 runs (80 to 82 atoms): 5 to 10 s each on 16 vCPUs (AMD EPYC, Intel Xeon).", "HSE06 single point, 6 runs (80 to 82 atoms): 12 to 27 s each on 16 vCPUs (AMD EPYC, Intel Xeon)."]}